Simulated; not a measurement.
{"series": "Defects on a site of C in 4H-SiC, at the charge -1", "what_changes": "the guest", "about": "These values are gathered from the members' own records, and the series may have further members that aren't given here. A pair of members is compared in the methods that have both. The methods disagree on it if two put it in opposite orders, each by more than any stated margin, and it's otherwise too close to tell if one is within that margin. Signs are counted likewise. A percentage is null where the mean size is within the margin. Agreement between methods doesn't show that they're right.", "quantities": [{"quantity": "the relaxation volume with the Fermi level tied to the valence band's edge, in Å³", "methods_and_checks": ["Plane-wave PAW DFT, from supercells' stresses, with each method on its own lattice. Against measurements, and as a share of their mean size, HSE06 missed the volumes of 12 dopants in Si, Ge, GaAs and diamond by 20% on average, the pressure shifts of 16 levels in Si, Ge, GaAs and InP by 19%, and the traceless dipoles of 6 defects in Si and diamond by 26%, with every clear sign right. Most of those levels' shifts are largely the band's own. No other host was checked, and so no oxide or nitride."], "members": [{"member": "Al on a site of C", "note": "The search met a lower arrangement of the same atoms, as another defect or with the host rebuilt, so this one is only metastable.", "HSE06": 19.7, "DD-r²SCAN": 20.0, "r²SCAN": 20.1}, {"member": "B on a site of C", "HSE06": 5.2, "DD-r²SCAN": 5.3, "r²SCAN": 5.2}, {"member": "Be on a site of C", "HSE06": 9.8, "DD-r²SCAN": 9.9, "r²SCAN": 9.9}], "agreement": {"margin": 0.7, "all methods": {"on_each_member's_sign": {"agree": 3, "disagree": 0}, "on_each_pair's_order": {"agree": 3, "disagree": 0}}, "DD-r²SCAN against HSE06": {"on_each_member's_sign": {"agree": 3, "disagree": 0}, "on_each_pair's_order": {"agree": 3, "disagree": 0}, "mean_difference": 0.167, "mean_absolute_difference_as_percent_of_the_mean_size": 1.4, "mean_absolute_difference_in_changes_between_members_as_percent_of_their_mean_size": 1.4}, "r²SCAN against HSE06": {"on_each_member's_sign": {"agree": 3, "disagree": 0}, "on_each_pair's_order": {"agree": 3, "disagree": 0}, "mean_difference": 0.167, "mean_absolute_difference_as_percent_of_the_mean_size": 1.4, "mean_absolute_difference_in_changes_between_members_as_percent_of_their_mean_size": 2.8}}}]}